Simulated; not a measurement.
{"property": "nucleation of a metal on a surface: a small cluster", "metal": "Ir", "atoms": 3, "substrate": "bare bixbyite In₂O₃(111)", "series": ["Ir clusters on bare bixbyite In₂O₃(111), by the number of atoms", "Clusters of 3 atoms on bare bixbyite In₂O₃(111), by the metal", "Clusters of 3 Ir atoms, by the substrate"], "slab": "The slab was cut from the bulk crystal, with 3 trilayers, of which the lowest is held. Its back is bare and relaxed. Its cell has 120 atoms. A metal can give electrons to this oxide's low empty band. Its energies would then depend more on the cell, the k-mesh and any self-trapping, which weren't tested here.", "method": "Plane-wave PAW DFT, with a dipole correction, a 2×2 k-mesh and 0.03 eV of Gaussian smearing, from which the energies are extrapolated to none. r²SCAN+rVV10 (cutoff 570 eV) chose the structures. PBEsol (510 eV) and rev-vdW-DF2 (510 eV) relaxed those again wherever they give a value, with no wider search. All are on r²SCAN+rVV10's lattice. In the DFT code each final energy had a search for lower electronic states with collinear spins, which doesn't try every magnetic order. There is no spin–orbit, zero-point or thermal term, and no vibrations were calculated. The free atom is in each method's lowest state, which needn't be the real atom's.", "search": "The learned potentials PET-MAD-S v1.6.0 and PET-OMat-S v1.0.0 (with D3) and a third one relaxed 530 random, grown and altered starts, and any that split or came within 4.3 Å of its periodic image was dropped. r²SCAN+rVV10 at 450 eV on a 1×1 k-mesh shifted off Γ began to relax 8 of their low structures, and went on with 4, of which 1 had the full settings. A potential also chose some of the relaxations' steps, but every structure here ends on DFT's own forces (at most 0.06 eV/Å, or 0.08 in the other relaxed methods).", "definitions": "On the learned potentials most of this metal's clusters break bonds of this surface, so flat and heaped ones aren't compared. The energies are of the lowest structure that was met by relaxing clusters onto the surface, and include any reaction, so the binding against free atoms is only a lower bound. A positive binding is a gain.", "known_errors": "This method missed our own marks against measurements. In r²SCAN+rVV10, dimers' binding on metals had a median error of 47% (0.09 eV; always guessing the measured median gives 34%), too strong in 6 of 14, with the right sign in 10 of 11 changes over 0.1 eV. Lone atoms' binding, nearly all on metals, had a median error of 26% (0.53 eV; always guessing the measured median gives 15%), too strong in 21 of 26, with the right sign in 48 of 62 changes over 0.1 eV. Whether the flat cluster of six is the lower gave the observed wetting in 50 of 59 pairs, and wrongly said 'wets' in 9 and 'does not wet' in 0, while guessing that metals alone are wetted gets 50. No nitride, silica or passivated face was among these. A search of twice the effort from another seed, on 5 random pairs of this sort, ended over 0.1 eV lower for 3 of 10 structures and as much higher for 1 (by at most 0.6 eV, or 4% of that one's binding against free atoms).", "doubts": ["Some of these results are doubtful; see the notes after them."], "energies_eV": {"energy per atom over the bulk metal": {"r²SCAN+rVV10": 2.19, "PBEsol": 2.03, "rev-vdW-DF2": 2.03}, "binding per atom, against free atoms": {"r²SCAN+rVV10": 5.39, "PBEsol": 6.34, "rev-vdW-DF2": 5.68}}, "structures_in_r²SCAN+rVV10": {"surface_cell_ang": [[14.32, 0.0], [-7.16, 12.4]], "lowest": {"shape": "planar", "distances_between_neighbours_ang": [2.43, 2.43, 2.59], "each_atom's_nearest_in_the_slab_ang": ["O 1.81", "O 1.88", "O 1.82"], "heights_over_the_clean_slab's_highest_atom_but_H_ang": [1.09, 0.5, 0.56], "slab_bonds_parted": {"In–O": 6}, "largest_move_of_a_slab_atom_but_H_ang": 2.07, "bader_charge_e": 0.19, "atoms'_Hirshfeld_moments_muB": [0.0, 0.4, 0.2], "moment_of_the_cell_muB": 1.0, "highest_filled_and_lowest_empty_level_on_the_mesh_from_the_vacuum_eV": [-5.64, -5.58], "binding_within_the_cluster_lifted_off_and_frozen_eV": 7.59, "binding_of_that_frozen_cluster_to_the_slab_eV": 8.59, "distance_to_its_periodic_image_ang": 11.7, "atoms_from_its_middle_ang": ["Ir -0.04 -1.32 0.38", "Ir 1.31 0.62 -0.22", "Ir -1.28 0.70 -0.16"], "nearest_slab_atoms_ang": ["O -0.08 -3.13 0.28", "O -2.55 1.85 0.43", "O 2.94 1.51 0.05", "In 2.17 -1.23 -1.82", "In -1.97 -1.38 -1.55", "In 0.05 2.22 -1.84", "In 3.39 1.92 -1.96", "In -3.50 2.28 -1.46"]}}, "lone_adatom": {"in_r²SCAN+rVV10": {"each_atom's_nearest_in_the_slab_ang": ["O 1.85, O 1.93"], "heights_over_the_clean_slab's_highest_atom_but_H_ang": [0.85], "slab_bonds_parted": {"In–O": 3}, "largest_move_of_a_slab_atom_but_H_ang": 1.45, "bader_charge_e": 0.45, "atoms'_Hirshfeld_moments_muB": [1.3], "moment_of_the_cell_muB": 2.0, "work_function_eV": 4.52}}, "free_atom's_unpaired_electrons": {"r²SCAN+rVV10": 3.0, "PBEsol": 3.0, "rev-vdW-DF2": 3.0, "HSE06+D3(BJ)": 3.0}, "bulk_metal_cohesive_energy_eV": {"r²SCAN+rVV10": 7.58, "PBEsol": 8.38, "rev-vdW-DF2": 7.71}, "clean_slab_in_r²SCAN+rVV10": {"band_edges_from_the_vacuum_on_a_3x3_mesh_through_Gamma_eV": [-6.5, -5.1]}, "other_runs": "Those of the lone adatom, the clean slab and the other references are in this pair's record of two atoms, and each smaller cluster's in its own.", "notes_on_the_results": {"doubts": ["Where a surface reacts, a wider search often finds a lower lone adatom, and this one has had none. So no binding of a lone adatom, or against one, is given.", "On the learned potentials, bonds of the slab parted under 81% of the clusters of four that were let down on it. Such structures are many, so a lower one may well have been missed, for the lone adatom too."]}, "run_times": ["relaxations with a learned potential, and not DFT, 2 runs (123 atoms): 9 to 18 s each on one shared H100.", "search for a cluster's structures on the learned potential PET-MAD-S v1.6.0 (123 atoms): 1,513 s on 8 vCPUs (AMD EPYC).", "search for a cluster's structures on the learned potential PET-OMat-S v1.0.0 (123 atoms): 1,481 s on 8 vCPUs (AMD EPYC).", "r²SCAN+rVV10 points of a first look at a cluster, in the DFT code, 5 runs (123 atoms): 313 to 627 s each on 8 vCPUs (AMD EPYC, AMD EPYC 9755, Intel Xeon).", "r²SCAN+rVV10 points of a first look at a cluster (first steps chosen on PET-MAD-S v1.6.0, corrected to them), in the DFT code, 2 runs (123 atoms): 302 to 736 s each on 8 vCPUs (AMD EPYC, AMD EPYC 9755).", "r²SCAN+rVV10 points of a first look at a cluster (first steps chosen on PET-OMat-S v1.0.0, corrected to them), in the DFT code (123 atoms): 682 s on 8 vCPUs (AMD EPYC 9755).", "r²SCAN+rVV10 points that relax a cluster (first steps chosen on PET-MAD-S v1.6.0, corrected to them), in the DFT code, 2 runs (123 atoms): 280 to 576 s each on 8 vCPUs (AMD EPYC 9755, Intel Xeon).", "r²SCAN+rVV10 points that relax a cluster (first steps chosen on PET-OMat-S v1.0.0, corrected to them), in the DFT code (123 atoms): 415 s on 8 vCPUs (Intel Xeon).", "r²SCAN+rVV10 points that relax a cluster, in the DFT code (123 atoms): 495 s on 8 vCPUs (AMD EPYC 9755).", "r²SCAN+rVV10 points that relax a cluster, with the search for lower states (first steps chosen on PET-OMat-S v1.0.0, corrected to them), in the DFT code (123 atoms): 1,168 s on 16 vCPUs (Intel Xeon 6975P-C).", "PBEsol points that relax a cluster, with the search for lower states (first steps chosen on PET-OMat-S v1.0.0, corrected to them), in the DFT code (123 atoms): 469 s on 16 vCPUs (AMD EPYC).", "rev-vdW-DF2 points that relax a cluster, with the search for lower states (first steps chosen on PET-OMat-S v1.0.0, corrected to them), in the DFT code (123 atoms): 1,062 s on 16 vCPUs (Intel Xeon).", "r²SCAN+rVV10 single points of a cluster lifted off its slab, with the search for lower states, in the DFT code (3 atoms): 498 s on 8 vCPUs (Intel Xeon)."]}